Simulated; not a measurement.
{"reaction": "Ta(CH3)3Cl2 + GeH2 → Ta(GeH2CH3)(CH3)2Cl2", "what": "Insertion in the gas: GeH2 inserts into the Ta–CH3 bond.", "about": "One reaction of two uncharged molecules in the gas. The first is a precursor for atomic layer or chemical vapour deposition, a fragment of one or the product of its earlier exchanges, and the other a co-reactant, etchant, by-product or radical that it may meet. Such reactions run where doses overlap, and are only analogues of those on a surface. The reaction was listed by rule, so the same pair may react faster in another way, and its molecules may never have been made. Each is taken as a monomer, though some, such as BH3 and many of Al's, dimerise. Formulas show which atoms are joined, and no multiple bonds.", "method": {"program": "PySCF 2.15.1, in Gaussian basis sets with density fitting. Elements beyond Kr have scalar-relativistic core potentials, and lighter ones no relativity.", "search": "The learned potential OrbMol-v2 searched each molecule's shapes, conformers and spins. It sought the path from random guesses with the bonds half made, and by drawing the free molecules together, and followed each saddle down on both sides. Isomers of one complex are taken to interconvert freely.", "structures": "The lowest few forms of each molecule and the lowest path's saddles were relaxed in ωB97X-D3(BJ), in def2-TZVP with def2-SVP on C and H. So were that path's intermediates, and the reactants' complex and the deepest one where the potential binds them by over 34 kJ/mol, in one whole spin. That functional also gave the harmonic vibrations (by finite differences), the dipoles, the Mayer bond orders and the Hirshfeld charges, whose free atoms are spherical, spin-restricted Hartree–Fock ones.", "energies": "Single points on those structures in def2-TZVPD, with no counterpoise correction. ωB97M-V is the main method, and each molecule has the spin that is lowest in it. Open shells are unrestricted, and so is a singlet saddle, pair's complex or molecule with a partly filled d shell, where ωB97X-D3(BJ) finds that lower. Those states were tested for stability only in that functional, from which the others start. The d⁰ molecules of Cr, Ru and Os were tested too, unless a doubt says otherwise, but are taken as open shells only where all four functionals prefer that by 8 kJ/mol or more, since exact exchange favours it. Other singlet molecules are restricted and untested. r²SCAN has no exact exchange, and usually puts barriers too low. Spin–orbit coupling is left out, but for the levels of free O, OH and halogen atoms, which are from separate first-order PBE0 runs in our DFT code.", "CCSD(T)": "On restricted Hartree–Fock orbitals with a frozen core, in def2-TZVPP, plus MP2's change on going to def2-QZVPP. It isn't extrapolated to a complete basis. Transition metals' outer s and p shells, and the d shells of Ga to Br and In to I, are correlated in these valence bases with no counterpoise correction, which overbinds their saddles and complexes (by up to 26 kJ/mol, or 39%, in a few tests in MP2).", "thermal_terms": "Ideal gases at 1 bar, of rigid rotors with unscaled harmonic vibrations, each in one conformer. The entropy of modes under about 100 cm⁻¹ is damped by Grimme's formula. All the methods share these terms.", "rates": "Transition-state theory from the free reactants over each saddle, with Eckart's tunnelling. That is in series with their meeting, as hard spheres 5 Å across, and with the products' parting, by detailed balance with such a meeting (or for a single product, with its falling apart at kT/h). They're forward rates, in the limit of high pressure, with any complex in a steady state. An error of 10 kJ/mol changes one eightfold at 300 °C. The shared entropies' error can be tenfold too, and isn't in the spread."}, "known_errors": ["Against measurements on small molecules, ωB97M-V missed three of our five marks. Its reaction enthalpies are off by 7 kJ/mol on average (8%) in 27 cases with no transition metal, which passed, and by 20 (24%) in 14 with one, which missed. Its 16 rates of abstraction are off threefold on average, which passed. Its 12 other rates are off twentyfold, and their changes between like cases by 106%, which missed. The worst are its only two of transition metals: Ti(NMe2)4 with NH3 is ten million times too slow, for no known reason, and Fe(CO)4 with H2, which changes spin, 20,000 times too fast. Its 20 activation energies are off by 7 kJ/mol (42%), which missed. In that order CCSD(T), which lacks that Ti case, is off by 6%, 16%, elevenfold, eightfold and 21%. Four more cases have no calculated rate. Nearly all the rates are of silanes and germanes, and none is of Mo, W, Ru, Rh or Ir, nor of an exchange between centres, a silylation, an addition to an oxo or a transfer of O.", "In 47 random cases with a rate, most of them small, a separate search from other random starts gave one over ten times higher in 1 (2%), by 300,000 times, and over ten times lower in 2.", "DFT refines only the potential's lowest saddle for a stage, unless that fails. "], "molecules": {"Ta(CH3)3Cl2": {"spin": "singlet", "reacting_bonds": ["Ta–C 2.14 Å, order 1.10"], "charges_e": ["Ta +0.68"], "dipole_D": 0.05, "symmetry_number": 6}, "GeH2": {"spin": "singlet", "dipole_D": 0.05, "symmetry_number": 2}, "Ta(GeH2CH3)(CH3)2Cl2": {"spin": "singlet", "reacting_bonds": ["Ta–Ge 2.65 Å, order 0.99", "Ge–C 1.96 Å, order 1.07"], "charges_e": ["Ta +0.57", "Ge +0.14"], "dipole_D": 1.73, "symmetry_number": 1}}, "the_parted_bond_in_the_product": "Ta–C 3.96 Å, order 0.00", "reaction_enthalpy_at_298_K_kJ_mol": {"ωB97M-V": -160.0, "PW6B95-D3(BJ)": -167.3, "PBE0-D3(BJ)": -181.9, "r²SCAN-D4": -182.8, "CCSD(T)": -175.6, "range": "22.8 kJ/mol, 13% of their mean size", "signs": "agree"}, "of_which_zero_point_kJ_mol": 15.9, "reaction_entropy_at_298_K_J_mol_K": -148.7, "ωB97M-V_reaction_free_energy_at_1_bar_kJ_mol": {"100 °C": -104.3, "200 °C": -89.2, "300 °C": -74.3, "400 °C": -59.4}, "paths": [{"whole_spin": "singlet", "tries": 176, "path": "The lowest found. A lower one may exist.", "stages": [{"saddle_between": "the reactants' complex and an intermediate with both the old and the new bonds, by descents in DFT", "imaginary_mode_cm-1": "147i", "enthalpy_over_the_free_reactants_at_298_K_kJ_mol": {"ωB97M-V": -14.2, "PW6B95-D3(BJ)": -20.8, "PBE0-D3(BJ)": -18.8, "r²SCAN-D4": -16.5, "CCSD(T)": -18.3, "range": "6.6 kJ/mol, 37% of their mean size", "signs": "agree"}, "of_which_zero_point_kJ_mol": 10.5, "entropy_at_298_K_J_mol_K": -161.6, "parting": ["Ta–C 2.19 Å, order 1.04"], "forming": ["Ta–Ge 3.35 Å, order 0.18", "Ge–C 2.87 Å, order 0.10"], "other_bonds_between_the_two": ["Ta–H 2.24 Å, order 0.20"], "charge_on_the_first_reactants_atoms_e": -0.07, "structure_Å": "Ta 0.00 0.00 0.00; C 0.24 -0.13 2.13; H -0.72 -0.24 2.65; H 0.76 0.76 2.51; H 0.87 -1.01 2.36; C 0.12 2.09 -0.64; H 0.19 2.52 0.39; H -0.79 2.49 -1.11; H 1.00 2.49 -1.17; C -0.14 -2.00 -0.79; H -1.08 -2.22 -1.32; H -0.12 -2.60 0.14; H 0.71 -2.31 -1.42; Cl -2.30 0.22 0.10; Cl 2.33 -0.02 -0.24; Ge 0.77 0.86 -3.14; H -0.23 -0.03 -2.23; H 1.83 -0.33 -3.15"}], "lowest_complexes_found": [{"what": "the reactants' complex", "enthalpy_over_the_free_reactants_at_298_K_kJ_mol": {"ωB97M-V": -92.2, "PW6B95-D3(BJ)": -105.4, "PBE0-D3(BJ)": -101.3, "r²SCAN-D4": -96.8, "range": "13.2 kJ/mol, 13% of their mean size", "signs": "agree"}, "entropy_at_298_K_J_mol_K": -178.3, "parting": ["Ta–C 2.18 Å, order 1.13"], "forming": ["Ta–Ge 2.83 Å, order 0.45", "Ge–C 3.38 Å, order 0.02"], "other_bonds_between_the_two": ["Ta–H 2.00 Å, order 0.33", "Ta–H 2.04 Å, order 0.30", "Cl–Ge 2.29 Å, order 0.75"], "charge_on_the_first_reactants_atoms_e": -0.12}]}], "rates": {"°C": [100, 200, 300, 400], "log10_rate_constant_cm3_per_molecule_and_s": {"ωB97M-V": [-12.8, -13.0, -13.1, -13.1], "PW6B95-D3(BJ)": [-11.9, -12.3, -12.5, -12.6], "PBE0-D3(BJ)": [-12.2, -12.5, -12.7, -12.8], "r²SCAN-D4": [-12.5, -12.8, -12.9, -12.9], "CCSD(T)": [-12.3, -12.6, -12.7, -12.8], "range": [0.9, 0.7, 0.6, 0.5]}, "ωB97M-V_log10_chance_per_collision": [-3.3, -3.5, -3.7, -3.7], "ωB97M-V_limited_at_300_°C_by": "a saddle", "ωB97M-V_tunnelling_factor_at_the_highest_saddle": [1.0, 1.0, 1.0, 1.0]}, "doubts": ["A single product has to lose its energy in collisions, so at a reactor's low pressure the rate can be far lower, or the product may fall apart in another way.", "Some of these results are doubtful; see the notes after them."], "notes_on_the_results": {"doubts": ["In DFT the singlet path stops at an intermediate, and the rest of the way wasn't followed, so a higher saddle may have been missed.", "Its highest saddle lies below the free reactants in electronic energy, where transition-state theory overstates the rate. No barrier was sought on the way into the complex before it."]}, "run_times": ["search over shapes, conformers and spins, with the learned potential OrbMol-v2, 3 runs (3 to 18 atoms): 9 to 43 s each on 4 vCPUs (AMD EPYC, Intel Xeon).", "ωB97X-D3(BJ) relaxations and vibrations, and single points in four functionals, in PySCF, 2 runs (15 to 18 atoms): 556 to 3,802 s each on 8 vCPUs (AMD EPYC).", "ωB97X-D3(BJ) relaxations and vibrations, and single points in four functionals, in PySCF (3 atoms): 19 s on 4 vCPUs (AMD EPYC).", "search for a reaction's path, with the learned potential OrbMol-v2, 2 runs (18 atoms): 541 to 569 s each on 16 vCPUs (AMD EPYC).", "ωB97X-D3(BJ) saddle search and vibrations, and single points in four functionals, in PySCF (18 atoms): 6,033 s on 8 vCPUs (AMD EPYC).", "ωB97X-D3(BJ) relaxation of a complex, its vibrations, and single points in four functionals, in PySCF (18 atoms): 2,865 s on 8 vCPUs (AMD EPYC).", "CCSD(T) in a triple-zeta basis, and MP2 in that and a quadruple-zeta one, in PySCF, 2 runs (18 atoms): 5,705 to 12,542 s each on 32 vCPUs (Intel Xeon).", "CCSD(T) in a triple-zeta basis, and MP2 in that and a quadruple-zeta one, in PySCF (15 atoms): 2,307 s on 16 vCPUs (AMD EPYC).", "CCSD(T) in a triple-zeta basis, and MP2 in that and a quadruple-zeta one, in PySCF (3 atoms): 7 s on 4 vCPUs (AMD EPYC)."]}